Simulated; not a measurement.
{"series": "Reactions of SiCl4 in the gas: exchange at Si–Cl", "what_changes": "the other molecule", "about": "These values are gathered from the members' own records, and the series may have further members that aren't given here. A pair of members is compared in the methods that have both. The methods disagree on it if two put it in opposite orders, each by more than any stated margin, and it's otherwise too close to tell if one is within that margin. Signs are counted likewise. A percentage is null where the mean size is within the margin. Agreement between methods doesn't show that they're right.", "quantities": [{"quantity": "the reaction's enthalpy at 298 K, in kJ/mol", "methods_and_checks": ["Single points in def2-TZVPD in PySCF, on ωB97X-D3(BJ) structures (or in a few cases ωB97X-V's) that the learned potential OrbMol-v2 proposed, with harmonic thermal terms. Each is one reaction of free molecules in the gas, which was listed by rule, and the pair may react faster in another way. Against measurements on small molecules, ωB97M-V missed three of our five marks. Its reaction enthalpies are off by 7 kJ/mol on average (8%) in 27 cases with no transition metal, which passed, and by 20 (24%) in 14 with one, which missed. Its 16 rates of abstraction are off threefold on average, which passed. Its 12 other rates are off twentyfold, and their changes between like cases by 106%, which missed. The worst are its only two of transition metals: Ti(NMe2)4 with NH3 is ten million times too slow, for no known reason, and Fe(CO)4 with H2, which changes spin, 20,000 times too fast. Its 20 activation energies are off by 7 kJ/mol (42%), which missed. In that order CCSD(T), which lacks that Ti case, is off by 6%, 16%, elevenfold, eightfold and 21%. Four more cases have no calculated rate. Nearly all the rates are of silanes and germanes, and none is of Mo, W, Ru, Rh or Ir, nor of an exchange between centres, a silylation, an addition to an oxo or a transfer of O."], "members": [{"member": "SiCl4 + (CH3)2NNH2 → SiCl3NHN(CH3)2 + HCl", "ωB97M-V": 6.1, "PW6B95-D3(BJ)": 9.4, "PBE0-D3(BJ)": 8.9, "r²SCAN-D4": 9.6}, {"member": "SiCl4 + (CH3)3CNH2 → SiCl3NHC(CH3)3 + HCl", "ωB97M-V": 7.3, "PW6B95-D3(BJ)": 8.6, "PBE0-D3(BJ)": 10.0, "r²SCAN-D4": 12.4}, {"member": "SiCl4 + Al(C2H5)3 → SiCl3CH2CH3 + Al(C2H5)2Cl", "ωB97M-V": -115.6, "PW6B95-D3(BJ)": -115.6, "PBE0-D3(BJ)": -116.2, "r²SCAN-D4": -116.2}, {"member": "SiCl4 + Al(CH3)3 → SiCl3CH3 + Al(CH3)2Cl", "ωB97M-V": -104.1, "PW6B95-D3(BJ)": -104.0, "PBE0-D3(BJ)": -104.9, "r²SCAN-D4": -105.4}, {"member": "SiCl4 + Al(N(CH3)2)3 → SiCl3N(CH3)2 + Al(N(CH3)2)2Cl", "ωB97M-V": -72.8, "PW6B95-D3(BJ)": -71.2, "PBE0-D3(BJ)": -73.0, "r²SCAN-D4": -70.5}, {"member": "SiCl4 + AlH(CH3)2 → SiHCl3 + Al(CH3)2Cl", "note": "Its own record has doubts.", "ωB97M-V": -84.3, "PW6B95-D3(BJ)": -86.1, "PBE0-D3(BJ)": -85.3, "r²SCAN-D4": -87.2}, {"member": "SiCl4 + AlH3 → SiHCl3 + AlH2Cl", "ωB97M-V": -75.0, "PW6B95-D3(BJ)": -77.0, "PBE0-D3(BJ)": -75.7, "r²SCAN-D4": -78.1}, {"member": "SiCl4 + AlI3 → SiCl3I + AlClI2", "ωB97M-V": 9.9, "PW6B95-D3(BJ)": 10.0, "PBE0-D3(BJ)": 10.1, "r²SCAN-D4": 9.6}, {"member": "SiCl4 + BH3 → SiHCl3 + BH2Cl", "ωB97M-V": -10.7, "PW6B95-D3(BJ)": -15.3, "PBE0-D3(BJ)": -15.5, "r²SCAN-D4": -14.1}, {"member": "SiCl4 + CH3C(O)OH → SiCl3OC(CH3)(O) + HCl", "note": "Its own record has doubts.", "ωB97M-V": -3.1, "PW6B95-D3(BJ)": 0.3, "PBE0-D3(BJ)": 5.0, "r²SCAN-D4": -0.9}, {"member": "SiCl4 + CH3CH(CH3)OH → SiCl3OCH(CH3)2 + HCl", "note": "Its own record has doubts.", "ωB97M-V": -34.2, "PW6B95-D3(BJ)": -31.3, "PBE0-D3(BJ)": -27.6, "r²SCAN-D4": -32.7}, {"member": "SiCl4 + CH3CH2OH → SiCl3OCH2CH3 + HCl", "note": "Its own record has doubts.", "ωB97M-V": -32.6, "PW6B95-D3(BJ)": -29.8, "PBE0-D3(BJ)": -26.1, "r²SCAN-D4": -31.7}, {"member": "SiCl4 + CH3OH → SiCl3OCH3 + HCl", "ωB97M-V": -30.8, "PW6B95-D3(BJ)": -27.7, "PBE0-D3(BJ)": -23.9, "r²SCAN-D4": -29.9}, {"member": "SiCl4 + CH3SH → SiCl3SCH3 + HCl", "ωB97M-V": 25.2, "PW6B95-D3(BJ)": 23.2, "PBE0-D3(BJ)": 19.9, "r²SCAN-D4": 23.7}, {"member": "SiCl4 + H2O → SiCl3OH + HCl", "ωB97M-V": -21.8, "PW6B95-D3(BJ)": -19.4, "PBE0-D3(BJ)": -15.9, "r²SCAN-D4": -22.3}, {"member": "SiCl4 + H2O2 → SiCl3OOH + HCl", "ωB97M-V": -6.5, "PW6B95-D3(BJ)": -3.0, "PBE0-D3(BJ)": 1.1, "r²SCAN-D4": -8.7}, {"member": "SiCl4 + HBr → SiBrCl3 + HCl", "ωB97M-V": 7.7, "PW6B95-D3(BJ)": 6.4, "PBE0-D3(BJ)": 5.4, "r²SCAN-D4": 8.0}, {"member": "SiCl4 + HCOOH → SiCl3OCHO + HCl", "ωB97M-V": 1.3, "PW6B95-D3(BJ)": 4.8, "PBE0-D3(BJ)": 9.5, "r²SCAN-D4": 3.7}, {"member": "SiCl4 + HI → SiCl3I + HCl", "ωB97M-V": 22.0, "PW6B95-D3(BJ)": 17.9, "PBE0-D3(BJ)": 15.7, "r²SCAN-D4": 21.4}, {"member": "SiCl4 + HN(CH3)2 → SiCl3N(CH3)2 + HCl", "ωB97M-V": 7.8, "PW6B95-D3(BJ)": 10.8, "PBE0-D3(BJ)": 10.7, "r²SCAN-D4": 12.1}, {"member": "SiCl4 + N2H4 → SiCl3NHNH2 + HCl", "ωB97M-V": 10.4, "PW6B95-D3(BJ)": 13.0, "PBE0-D3(BJ)": 12.2, "r²SCAN-D4": 11.1}, {"member": "SiCl4 + PH3 → PH2SiCl3 + HCl", "ωB97M-V": 67.0, "PW6B95-D3(BJ)": 63.5, "PBE0-D3(BJ)": 56.9, "r²SCAN-D4": 64.2}, {"member": "SiCl4 + Si2H6 → SiH3SiCl3 + SiH3Cl", "ωB97M-V": -1.9, "PW6B95-D3(BJ)": -3.3, "PBE0-D3(BJ)": -2.3, "r²SCAN-D4": 0.1}, {"member": "SiCl4 + Si2H6 → SiHCl3 + SiH3SiH2Cl", "ωB97M-V": 2.3, "PW6B95-D3(BJ)": 1.1, "PBE0-D3(BJ)": 1.7, "r²SCAN-D4": 3.4}, {"member": "SiCl4 + SiH(CH3)3 → SiHCl3 + SiCl(CH3)3", "ωB97M-V": -27.8, "PW6B95-D3(BJ)": -27.1, "PBE0-D3(BJ)": -27.8, "r²SCAN-D4": -27.2}, {"member": "SiCl4 + SiH2Cl2 → SiHCl2SiCl3 + HCl", "ωB97M-V": 96.2, "PW6B95-D3(BJ)": 88.2, "PBE0-D3(BJ)": 80.2, "r²SCAN-D4": 90.4}, {"member": "SiCl4 + SiH2Cl2 → SiHCl3 + SiHCl3", "ωB97M-V": -6.7, "PW6B95-D3(BJ)": -7.2, "PBE0-D3(BJ)": -7.1, "r²SCAN-D4": -7.3}, {"member": "SiCl4 + SiH2I2 → SiCl3I + SiH2ClI", "ωB97M-V": 6.4, "PW6B95-D3(BJ)": 6.0, "PBE0-D3(BJ)": 6.5, "r²SCAN-D4": 7.3}, {"member": "SiCl4 + SiH3N(CH3)2 → SiCl3N(CH3)2 + SiH3Cl", "note": "Its own record has doubts.", "ωB97M-V": -31.7, "PW6B95-D3(BJ)": -31.4, "PBE0-D3(BJ)": -31.4, "r²SCAN-D4": -30.3}, {"member": "SiCl4 + SiH4 → SiH3SiCl3 + HCl", "ωB97M-V": 90.9, "PW6B95-D3(BJ)": 83.6, "PBE0-D3(BJ)": 75.6, "r²SCAN-D4": 85.6}, {"member": "SiCl4 + SiH4 → SiHCl3 + SiH3Cl", "ωB97M-V": 1.3, "PW6B95-D3(BJ)": 0.3, "PBE0-D3(BJ)": 0.6, "r²SCAN-D4": 2.0}, {"member": "SiCl4 + SiHCl3 → Si2Cl6 + HCl", "ωB97M-V": 95.1, "PW6B95-D3(BJ)": 87.1, "PBE0-D3(BJ)": 79.0, "r²SCAN-D4": 89.3}, {"member": "SiCl4 + Zn(C2H5)2 → SiCl3CH2CH3 + Zn(C2H5)Cl", "ωB97M-V": -103.1, "PW6B95-D3(BJ)": -103.4, "PBE0-D3(BJ)": -104.5, "r²SCAN-D4": -101.5}], "agreement": {"margin": 4.0, "all methods": {"on_each_member's_sign": {"agree": 27, "disagree": 0, "too_close_to_tell": 6}, "on_each_pair's_order": {"agree": 460, "disagree": 2, "too_close_to_tell": 66}}, "PW6B95-D3(BJ) against ωB97M-V": {"on_each_member's_sign": {"agree": 27, "disagree": 0, "too_close_to_tell": 6}, "on_each_pair's_order": {"agree": 474, "disagree": 0, "too_close_to_tell": 54}, "mean_difference": -0.388, "mean_absolute_difference_as_percent_of_the_mean_size": 6.7, "mean_absolute_difference_in_changes_between_members_as_percent_of_their_mean_size": 6.3}, "PBE0-D3(BJ) against ωB97M-V": {"on_each_member's_sign": {"agree": 27, "disagree": 0, "too_close_to_tell": 6}, "on_each_pair's_order": {"agree": 462, "disagree": 2, "too_close_to_tell": 64}, "mean_difference": -0.679, "mean_absolute_difference_as_percent_of_the_mean_size": 11.8, "mean_absolute_difference_in_changes_between_members_as_percent_of_their_mean_size": 12.0}, "r²SCAN-D4 against ωB97M-V": {"on_each_member's_sign": {"agree": 28, "disagree": 0, "too_close_to_tell": 5}, "on_each_pair's_order": {"agree": 479, "disagree": 0, "too_close_to_tell": 49}, "mean_difference": -0.13, "mean_absolute_difference_as_percent_of_the_mean_size": 5.7, "mean_absolute_difference_in_changes_between_members_as_percent_of_their_mean_size": 5.3}}}, {"quantity": "the enthalpy of the fastest path's highest saddle over the free reactants at 298 K, in kJ/mol", "methods_and_checks": ["Single points in def2-TZVPD in PySCF, on ωB97X-D3(BJ) structures (or in a few cases ωB97X-V's) that the learned potential OrbMol-v2 proposed, with harmonic thermal terms. Each is one reaction of free molecules in the gas, which was listed by rule, and the pair may react faster in another way. Against measurements on small molecules, ωB97M-V missed three of our five marks. Its reaction enthalpies are off by 7 kJ/mol on average (8%) in 27 cases with no transition metal, which passed, and by 20 (24%) in 14 with one, which missed. Its 16 rates of abstraction are off threefold on average, which passed. Its 12 other rates are off twentyfold, and their changes between like cases by 106%, which missed. The worst are its only two of transition metals: Ti(NMe2)4 with NH3 is ten million times too slow, for no known reason, and Fe(CO)4 with H2, which changes spin, 20,000 times too fast. Its 20 activation energies are off by 7 kJ/mol (42%), which missed. In that order CCSD(T), which lacks that Ti case, is off by 6%, 16%, elevenfold, eightfold and 21%. Four more cases have no calculated rate. Nearly all the rates are of silanes and germanes, and none is of Mo, W, Ru, Rh or Ir, nor of an exchange between centres, a silylation, an addition to an oxo or a transfer of O."], "members": [{"member": "SiCl4 + (CH3)2NNH2 → SiCl3NHN(CH3)2 + HCl", "ωB97M-V": 65.3, "PW6B95-D3(BJ)": 68.9, "PBE0-D3(BJ)": 60.5, "r²SCAN-D4": 61.7}, {"member": "SiCl4 + (CH3)3CNH2 → SiCl3NHC(CH3)3 + HCl", "ωB97M-V": 50.1, "PW6B95-D3(BJ)": 51.9, "PBE0-D3(BJ)": 44.4, "r²SCAN-D4": 48.0}, {"member": "SiCl4 + Al(C2H5)3 → SiCl3CH2CH3 + Al(C2H5)2Cl", "ωB97M-V": 69.6, "PW6B95-D3(BJ)": 60.2, "PBE0-D3(BJ)": 62.5, "r²SCAN-D4": 68.0}, {"member": "SiCl4 + Al(CH3)3 → SiCl3CH3 + Al(CH3)2Cl", "ωB97M-V": 71.3, "PW6B95-D3(BJ)": 63.9, "PBE0-D3(BJ)": 63.1, "r²SCAN-D4": 68.0}, {"member": "SiCl4 + Al(N(CH3)2)3 → SiCl3N(CH3)2 + Al(N(CH3)2)2Cl", "ωB97M-V": 5.8, "PW6B95-D3(BJ)": 3.8, "PBE0-D3(BJ)": 7.1, "r²SCAN-D4": 12.1}, {"member": "SiCl4 + AlH(CH3)2 → SiHCl3 + Al(CH3)2Cl", "note": "Its own record has doubts.", "ωB97M-V": -1.6, "PW6B95-D3(BJ)": -7.3, "PBE0-D3(BJ)": -8.8, "r²SCAN-D4": -4.0}, {"member": "SiCl4 + AlH3 → SiHCl3 + AlH2Cl", "ωB97M-V": 9.5, "PW6B95-D3(BJ)": -2.6, "PBE0-D3(BJ)": -4.6, "r²SCAN-D4": -1.8}, {"member": "SiCl4 + AlI3 → SiCl3I + AlClI2", "ωB97M-V": 73.2, "PW6B95-D3(BJ)": 61.4, "PBE0-D3(BJ)": 60.8, "r²SCAN-D4": 73.8}, {"member": "SiCl4 + BH3 → SiHCl3 + BH2Cl", "ωB97M-V": 58.9, "PW6B95-D3(BJ)": 43.9, "PBE0-D3(BJ)": 36.8, "r²SCAN-D4": 43.3}, {"member": "SiCl4 + CH3C(O)OH → SiCl3OC(CH3)(O) + HCl", "note": "Its own record has doubts.", "ωB97M-V": 56.4, "PW6B95-D3(BJ)": 58.2, "PBE0-D3(BJ)": 50.3, "r²SCAN-D4": 44.9}, {"member": "SiCl4 + CH3CH(CH3)OH → SiCl3OCH(CH3)2 + HCl", "note": "Its own record has doubts.", "ωB97M-V": 53.0, "PW6B95-D3(BJ)": 54.4, "PBE0-D3(BJ)": 50.1, "r²SCAN-D4": 47.0}, {"member": "SiCl4 + CH3CH2OH → SiCl3OCH2CH3 + HCl", "note": "Its own record has doubts.", "ωB97M-V": 57.3, "PW6B95-D3(BJ)": 58.5, "PBE0-D3(BJ)": 54.3, "r²SCAN-D4": 50.9}, {"member": "SiCl4 + CH3OH → SiCl3OCH3 + HCl", "ωB97M-V": 64.7, "PW6B95-D3(BJ)": 66.8, "PBE0-D3(BJ)": 62.1, "r²SCAN-D4": 57.7}, {"member": "SiCl4 + CH3SH → SiCl3SCH3 + HCl", "ωB97M-V": 130.4, "PW6B95-D3(BJ)": 120.5, "PBE0-D3(BJ)": 107.2, "r²SCAN-D4": 109.0}, {"member": "SiCl4 + H2O → SiCl3OH + HCl", "ωB97M-V": 85.4, "PW6B95-D3(BJ)": 86.3, "PBE0-D3(BJ)": 80.7, "r²SCAN-D4": 76.2}, {"member": "SiCl4 + H2O2 → SiCl3OOH + HCl", "ωB97M-V": 97.7, "PW6B95-D3(BJ)": 98.0, "PBE0-D3(BJ)": 91.4, "r²SCAN-D4": 82.0}, {"member": "SiCl4 + HBr → SiBrCl3 + HCl", "ωB97M-V": 171.9, "PW6B95-D3(BJ)": 162.3, "PBE0-D3(BJ)": 151.9, "r²SCAN-D4": 153.0}, {"member": "SiCl4 + HCOOH → SiCl3OCHO + HCl", "ωB97M-V": 74.0, "PW6B95-D3(BJ)": 75.4, "PBE0-D3(BJ)": 67.8, "r²SCAN-D4": 62.9}, {"member": "SiCl4 + HI → SiCl3I + HCl", "ωB97M-V": 183.9, "PW6B95-D3(BJ)": 169.7, "PBE0-D3(BJ)": 158.0, "r²SCAN-D4": 161.4}, {"member": "SiCl4 + HN(CH3)2 → SiCl3N(CH3)2 + HCl", "ωB97M-V": 30.5, "PW6B95-D3(BJ)": 36.2, "PBE0-D3(BJ)": 26.7, "r²SCAN-D4": 27.9}, {"member": "SiCl4 + N2H4 → SiCl3NHNH2 + HCl", "ωB97M-V": 54.4, "PW6B95-D3(BJ)": 57.3, "PBE0-D3(BJ)": 47.7, "r²SCAN-D4": 45.2}, {"member": "SiCl4 + PH3 → PH2SiCl3 + HCl", "ωB97M-V": 184.0, "PW6B95-D3(BJ)": 168.5, "PBE0-D3(BJ)": 153.1, "r²SCAN-D4": 155.1}, {"member": "SiCl4 + Si2H6 → SiH3SiCl3 + SiH3Cl", "ωB97M-V": 260.0, "PW6B95-D3(BJ)": 238.4, "PBE0-D3(BJ)": 238.8, "r²SCAN-D4": 249.4}, {"member": "SiCl4 + Si2H6 → SiHCl3 + SiH3SiH2Cl", "ωB97M-V": 180.6, "PW6B95-D3(BJ)": 167.3, "PBE0-D3(BJ)": 162.9, "r²SCAN-D4": 170.0}, {"member": "SiCl4 + SiH(CH3)3 → SiHCl3 + SiCl(CH3)3", "ωB97M-V": 164.7, "PW6B95-D3(BJ)": 156.0, "PBE0-D3(BJ)": 152.4, "r²SCAN-D4": 158.1}, {"member": "SiCl4 + SiH2Cl2 → SiHCl2SiCl3 + HCl", "ωB97M-V": 284.9, "PW6B95-D3(BJ)": 265.5, "PBE0-D3(BJ)": 250.8, "r²SCAN-D4": 254.4}, {"member": "SiCl4 + SiH2Cl2 → SiHCl3 + SiHCl3", "ωB97M-V": 183.8, "PW6B95-D3(BJ)": 169.9, "PBE0-D3(BJ)": 164.7, "r²SCAN-D4": 169.9}, {"member": "SiCl4 + SiH2I2 → SiCl3I + SiH2ClI", "ωB97M-V": 183.2, "PW6B95-D3(BJ)": 167.5, "PBE0-D3(BJ)": 165.0, "r²SCAN-D4": 177.1}, {"member": "SiCl4 + SiH3N(CH3)2 → SiCl3N(CH3)2 + SiH3Cl", "note": "Its own record has doubts.", "ωB97M-V": 65.3, "PW6B95-D3(BJ)": 62.2, "PBE0-D3(BJ)": 61.7, "r²SCAN-D4": 69.7}, {"member": "SiCl4 + SiH4 → SiH3SiCl3 + HCl", "ωB97M-V": 272.6, "PW6B95-D3(BJ)": 255.1, "PBE0-D3(BJ)": 240.5, "r²SCAN-D4": 244.3}, {"member": "SiCl4 + SiH4 → SiHCl3 + SiH3Cl", "ωB97M-V": 188.5, "PW6B95-D3(BJ)": 176.6, "PBE0-D3(BJ)": 171.1, "r²SCAN-D4": 176.7}, {"member": "SiCl4 + SiHCl3 → Si2Cl6 + HCl", "ωB97M-V": 299.2, "PW6B95-D3(BJ)": 279.5, "PBE0-D3(BJ)": 265.5, "r²SCAN-D4": 269.2}, {"member": "SiCl4 + Zn(C2H5)2 → SiCl3CH2CH3 + Zn(C2H5)Cl", "ωB97M-V": 89.0, "PW6B95-D3(BJ)": 79.5, "PBE0-D3(BJ)": 82.3, "r²SCAN-D4": 84.3}], "agreement": {"margin": 4.0, "all methods": {"on_each_member's_sign": {"agree": 30, "disagree": 1, "too_close_to_tell": 2}, "on_each_pair's_order": {"agree": 465, "disagree": 17, "too_close_to_tell": 46}}, "PW6B95-D3(BJ) against ωB97M-V": {"on_each_member's_sign": {"agree": 30, "disagree": 0, "too_close_to_tell": 3}, "on_each_pair's_order": {"agree": 481, "disagree": 8, "too_close_to_tell": 39}, "mean_difference": -7.39, "mean_absolute_difference_as_percent_of_the_mean_size": 7.6, "mean_absolute_difference_in_changes_between_members_as_percent_of_their_mean_size": 10.0}, "PBE0-D3(BJ) against ωB97M-V": {"on_each_member's_sign": {"agree": 31, "disagree": 1, "too_close_to_tell": 1}, "on_each_pair's_order": {"agree": 483, "disagree": 3, "too_close_to_tell": 42}, "mean_difference": -13.3, "mean_absolute_difference_as_percent_of_the_mean_size": 11.6, "mean_absolute_difference_in_changes_between_members_as_percent_of_their_mean_size": 12.3}, "r²SCAN-D4 against ωB97M-V": {"on_each_member's_sign": {"agree": 31, "disagree": 0, "too_close_to_tell": 2}, "on_each_pair's_order": {"agree": 479, "disagree": 5, "too_close_to_tell": 44}, "mean_difference": -10.7, "mean_absolute_difference_as_percent_of_the_mean_size": 9.8, "mean_absolute_difference_in_changes_between_members_as_percent_of_their_mean_size": 11.6}}}]}